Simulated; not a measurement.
{"series": "Adsorption of chlorinating gases on hydroxylated wurtzite ZnO(0001), with 5.6 bridging OH per nm²", "what_changes": "the gas", "about": "These values are gathered from the members' own records, and the series may have further members that aren't given here. A pair of members is compared in the methods that have both. The methods disagree on it if two put it in opposite orders, each by more than any stated margin, and it's otherwise too close to tell if one is within that margin. Signs are counted likewise. A percentage is null where the mean size is within the margin. Agreement between methods doesn't show that they're right.", "quantities": [{"quantity": "adsorption energy, in eV", "methods_and_checks": ["Plane-wave PAW DFT, with one adsorbate in a periodic slab's cell. A learned potential proposed the poses, r²SCAN+rVV10 relaxed the best, and the other functionals took its lowest structure, which they relaxed again on metals and left as it was elsewhere, so another form may be lower in them. Each value is for the lowest structure found in which the adsorbate stays whole, counted from the clean slab and the free adsorbate, and is negative for binding. A member that reacted in every start, or in effect in its lowest structure, is missing. Reactions weren't searched for and no barrier was calculated, so a member with no remark on a lower product may be only metastable too. Members can also differ in their cell, as each one's coverage shows, and unlike surfaces in their slab's thickness and in how fully they're ended."], "members": [{"member": "Cl2", "note": "0.9 per nm²; Cl bonded to the surface's O at 1.94 Å, with 1 Cl–Cl bond much stretched, with 2 Zn–O bonds of the slab opened; the search also met a lower product of a reaction, at -2.29 eV in r²SCAN+rVV10; its class is unchecked against measurements; its own record has a doubt", "r²SCAN+rVV10": -1.21, "rev-vdW-DF2": -1.06, "RPBE-D3": -0.96, "HSE06-D3": -1.0, "ωB97M-V": -0.72}, {"member": "BCl3", "note": "0.9 per nm²; B bonded to the surface's O at 1.34 Å, with 4 Zn–O and 1 O–H bonds of the slab opened; the search also met a lower product of a reaction, at -5.19 eV in r²SCAN+rVV10; its class is unchecked against measurements", "r²SCAN+rVV10": -2.83, "rev-vdW-DF2": -2.5, "RPBE-D3": -2.44, "HSE06-D3": -2.97, "ωB97M-V": -2.79}], "agreement": {"margin": 0.05, "all methods": {"on_each_member's_sign": {"agree": 2, "disagree": 0}, "on_each_pair's_order": {"agree": 1, "disagree": 0}}, "rev-vdW-DF2 against r²SCAN+rVV10": {"on_each_member's_sign": {"agree": 2, "disagree": 0}, "on_each_pair's_order": {"agree": 1, "disagree": 0}, "mean_difference": 0.24, "mean_absolute_difference_as_percent_of_the_mean_size": 11.9, "mean_absolute_difference_in_changes_between_members_as_percent_of_their_mean_size": 11.1}, "RPBE-D3 against r²SCAN+rVV10": {"on_each_member's_sign": {"agree": 2, "disagree": 0}, "on_each_pair's_order": {"agree": 1, "disagree": 0}, "mean_difference": 0.32, "mean_absolute_difference_as_percent_of_the_mean_size": 15.8, "mean_absolute_difference_in_changes_between_members_as_percent_of_their_mean_size": 8.6}, "HSE06-D3 against r²SCAN+rVV10": {"on_each_member's_sign": {"agree": 2, "disagree": 0}, "on_each_pair's_order": {"agree": 1, "disagree": 0}, "mean_difference": 0.035, "mean_absolute_difference_as_percent_of_the_mean_size": 8.7, "mean_absolute_difference_in_changes_between_members_as_percent_of_their_mean_size": 21.6}, "ωB97M-V against r²SCAN+rVV10": {"on_each_member's_sign": {"agree": 2, "disagree": 0}, "on_each_pair's_order": {"agree": 1, "disagree": 0}, "mean_difference": 0.265, "mean_absolute_difference_as_percent_of_the_mean_size": 13.1, "mean_absolute_difference_in_changes_between_members_as_percent_of_their_mean_size": 27.8}}}]}